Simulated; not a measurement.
{"formula": "Fr2(NO2)(NO3)", "space_group": "Ima2", "property": "effective masses", "method": {"name": "r²SCAN without spin–orbit coupling or phonons, as the bare bands' conductivity masses, averaged over each edge's carriers at 300 K", "program": "The DFT code and BoltzTraP2 26.3.1"}, "notes": ["A carrier's mass is the harmonic mean over directions.", "The distance to the next band is the least at one k-point, among the states within 0.1 eV of the edge.", "A density-of-states mass gives the effective density of states at 300 K, and can lie under the conductivity mass where a band isn't parabolic.", "Values are capped at 50 mₑ. A heavier mass is only rough, and the interpolation's noise can make it far too light.", "Coordinates of k are in the reciprocal axes of the conventional cell.", "The remaining notes are on the crystal's structure and ground state.", "Nearly all the compounds of Fr from which the hull is built are copies of like elements' compounds, so a missing competing phase is likelier than usual.", "The gap in r²SCAN is typically 20 to 30% too narrow, by our tests."], "caution": "Some of these results are doubtful; see the notes after them.", "values": {"electron_mass_mₑ": 5.9, "electron_masses_by_direction_mₑ": {"along c": 3.1, "along a": 8.0, "along b": 15}, "electron_density_of_states_mass_mₑ": 7.7, "effective_density_of_conduction_states_at_300_K_per_cm3": 5.4e+20, "conduction_bottom_at": "zone-boundary point k = (0, 0.5, 0.5)", "distance_to_the_next_conduction_band_eV": 0.0, "hole_mass_mₑ": 44, "hole_masses_by_direction_mₑ": {"along c": 32, "along b": "over 50", "along a": "over 50"}, "hole_density_of_states_mass_mₑ": 21, "effective_density_of_valence_states_at_300_K_per_cm3": 2.4e+21, "valence_top_at": "near k = (0, 0.33, 0)", "distance_to_the_next_valence_band_eV": 0.0}, "structure": {"cell": {"a": 17.778, "b": 6.737, "c": 6.118}, "sites": [["Fr", "8c", 0.1158, 0.0056, 0], ["N", "4a", 0, 0, 0.5061], ["N", "4b", 0.25, 0.0285, 0.5455], ["O", "4b", 0.25, 0.1759, 0.6721], ["O", "8c", 0.0009, 0.6569, 0.8947], ["O", "8c", 0.1887, 0.5448, 0.9843]], "relaxed_in": "r²SCAN", "starting_structure": "a guess, made by putting other elements into another crystal's structure, with its cell estimated from like compounds, by learned potentials and a fit to DFT's volumes"}, "ground_state": {"method": "r²SCAN", "program": "dft", "energy_above_hull_meV_per_atom": 9, "magnetic_order": "none"}, "notes_on_the_results": {"notes": ["Holes, whose edge lies at a point near k = (0, 0.33, 0): 31.7 mₑ along c, 52 along b and 59 along a, with a harmonic mean of 44.3. Their density-of-states mass, with all bands and valleys, is 20.9 mₑ. At the edge's own wavevector, the next band lies 0.05 eV lower. Among the states within 0.1 eV of the edge, that vertical distance falls to zero.", "A check of the slopes at some points suggests that the interpolation makes the holes about 9% too heavy."], "on_the_method": {"known_error": "We have no test on bands as narrow as its electrons' and holes', whose masses depend strongly on the functional, and whose real carriers often hop as small polarons."}}, "run_times": {"this_property": ["r²SCAN single point with band energies, 4 runs (18 atoms, 24 k-points): from 21 s (bands at 31 k-points) to 3.1 min (bands at 320 k-points) on 16 vCPUs (Intel Xeon), summing to 6.3 min.", "r²SCAN single point with band energies, 2 runs (18 atoms, 24 k-points): 47 s (bands at 1 k-point) and 74 s (bands at 28 k-points) on 4 vCPUs (Intel Xeon).", "BoltzTraP2, band interpolation and Boltzmann transport (18 atoms, 6 bands, 132 irreducible k-points): 3 s on 4 vCPUs (AMD EPYC).", "Together these used 1.8 vCPU-hours."]}}